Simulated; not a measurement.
{"material": "F-43m CdTe(110) on P2₁/c Pb₂O₃(100)", "family": "junctions of semiconductors and insulators", "design": {"substrate": "Pb2O3", "film": "CdTe", "fit": 1}, "method": "One abrupt interface between two stoichiometric slabs in vacuum, at 0 K, with the film strained to the substrate. Indices are on the axes of each space group's standard setting. Each crystal was relaxed beforehand in r²SCAN+rVV10 in VASP. The learned potential PET-MAD ranked its faces and endings, and with D3 chose the arrangement, and but for magnetic metals and some other magnets set the film's thinning and inner displacements and each slab's far face, which DFT holds as they are. r²SCAN+rVV10 in our DFT code (PAW, 480 eV, dipole correction) relaxed up to 6 Å on each side of the interface, and the same atoms of each slab alone, for up to three pairs of endings. The values are those of the pair with the highest work of separation less the cost of its two cuts, which is the potential's less what the bare slabs gain in DFT. Band edges are those of the unstrained bulk crystals in HSE06, plus any spin–orbit shift from r²SCAN in VASP, lined up by the atoms' potentials in each slab's middle, and followed to the interface along any field there.", "check_against_measurements": {"summary": "The valence offsets were compared with published measurements on 103 pairs, whatever face was measured, and the conduction offsets on 40, many of them derived from measured gaps. They were 0.91 and 0.93 eV off (root mean square). Half of the valence offsets were within 0.38 eV, but 19 missed by over 1 eV, and the worst by 3.9 eV. Sorted afterwards, those with a face that is said to be made neutral by a partly filled plane, or with a warning of a field, did no better than predicting no change, and those with a gap of over 6 eV were about 1.2 eV off. The work and the dipole are unchecked. About a fifth of the library was added after this comparison: most of its magnets, ordered alloys and semimetals, every crystal of over 24 atoms, and those with Pr, Nd or a noble gas.", "properties": {"valence offset": {"bar": "missed, with a mean error in a change of 0.92 eV, against a bar of 0.35 and 1.76 for predicting no change", "least_change_taken_as_resolved": "0.95 eV"}, "conduction offset": {"bar": "missed, with a mean error in a change of 0.70 eV, against a bar of 0.35 and 1.42 for predicting no change", "least_change_taken_as_resolved": "0.95 eV"}}}, "known_limit": "Our DFT code often warns that a k-mesh, which is shifted off Γ, lacks the crystal's symmetry. For 107 bulk crystals with that warning, the HSE06 gaps were within 0.1 eV of VASP's. Its effect on the slabs is untested.", "warnings": ["Nothing tests how far the two crystals would react in time, or whether this interface could be grown. Other faces, endings or oxygen contents can give very different values."], "caution": "Some of these results are doubtful; see the notes after them.", "substrate": {"formula": "Pb2O3", "space_group": "P2_1/c", "lattice_lengths_A": [7.562, 5.659, 7.824], "face": "(100)", "cells_in_the_ending": 1, "outer_planes_before_relaxing": "Pb₂O₂, O₂ at 1.4 Å, Pb₂O₂ at 2.2 Å", "on_the_relaxed_bare_face": "each element's outermost atom lies at a depth of 0.0 Å for Pb and 0.1 Å for O", "hse06_gap_eV": 1.99, "r2scan_rvv10_gap_without_spin_orbit_coupling_eV": 1.41, "spin_orbit_coupling_included": true, "bare_ionisation_energy_eV": 6.07, "bare_electron_affinity_eV": 4.09}, "film": {"formula": "CdTe", "space_group": "F-43m", "lattice_lengths_A": [6.527, 6.527, 6.527], "face": "(110)", "cells_in_the_ending": 1, "outer_planes_before_relaxing": "CdTe, CdTe at 2.3 Å", "on_the_relaxed_bare_face": "each element's outermost atom lies at a depth of 0.0 Å for Te and 0.8 Å for Cd", "note": "The lattice lengths are the unstrained crystal's, and the bare levels the strained film's.", "hse06_gap_eV": 1.29, "r2scan_rvv10_gap_without_spin_orbit_coupling_eV": 1.17, "spin_orbit_coupling_included": true, "bare_ionisation_energy_eV": 5.43, "bare_electron_affinity_eV": 4.13}, "fit": "3 cells of CdTe(110) on 2 of Pb₂O₃(100), with [1-1-2] along [001], in 88.5 Å² and 220 atoms; the film is strained by +0.1% and −2.1% in the plane and +1.2% along its normal", "values": {"valence_offset_eV": 1.67, "conduction_offset_eV": 0.97, "work_of_separation_J_per_m2": 0.31, "shortest_distance_across_A": 2.27, "interface_dipole_eV": 1.02, "alignment": "staggered (type II), with the lower conduction edge in Pb₂O₃ and the higher valence edge in CdTe"}, "standard_errors": {}, "definitions": {"valence_offset_eV": "The film's valence edge less the substrate's.", "conduction_offset_eV": "The film's conduction edge less the substrate's.", "work_of_separation_J_per_m2": "The energy to part the interface into two relaxed slabs, with the film still strained.", "shortest_distance_across_A": "The shortest distance between an atom of the substrate and one of the film.", "interface_dipole_eV": "How far joining raises the film's levels against the substrate's, from where a common vacuum level puts them."}, "search": ["the learned potential PET-MAD, with D3's dispersion, relaxed 32 placings, and has a work of separation of 0.43 J/m² for this one", "Pb₂O₃ ends, before relaxing and in one cell of its face, in Pb₂O₂, O₂ at 1.4 Å, Pb₂O₂ at 2.2 Å", "CdTe ends, before relaxing and in one cell of its face, in CdTe, CdTe at 2.3 Å"], "other_endings": [], "bonding": "shortest distance across 2.27 Å (Cd–O, the film's atom first); contacts within 1.17 times their covalent radii and 0.7 Å of both atoms' shortest: Cd–O 3.4 per nm² at 2.27–2.38 Å, Te–Pb 2.3 per nm² at 3.15–3.27 Å", "structure": {"cell_A": [[0.0, 7.824, 0.0], [-11.317, 0.0, 0.0], [0.0, 0.0, 64.0]], "symbols": "Pb Pb O O O O Pb Pb O O O O Pb Pb O O O O Pb Pb Pb Pb O O O O Pb Pb O O O O Pb Pb O O O O Pb Pb Pb Pb O O O O Pb Pb O O O O Pb Pb O O O O Pb Pb Pb Pb O O O O Pb Pb O O O O Pb Pb O O O O Pb Pb Pb Pb O O O O Pb Pb O O O O Pb Pb O O O O Pb Pb Pb Pb O O O O Pb Pb O O O O Pb Pb O O O O Pb Pb Pb Pb O O O O Pb Pb O O O O Pb Pb O O O O Pb Pb Pb Pb O O O O Pb Pb O O O O Pb Pb O O O O Pb Pb Cd Te Cd Te Cd Te Cd Te Cd Te Cd Te Cd Te Cd Te Cd Te Cd Te Cd Te Cd Te Cd Te Cd Te Cd Te Cd Te Cd Te Cd Te Cd Te Cd Te Cd Te Cd Te Cd Te Cd Te Cd Te Cd Te Cd Te Cd Te Cd Te Cd Te", "substrate_atoms": 160, "positions_from_the_learned_potential_A": [[-1.39, 6.91, 7.11], [-1.44, 3.0, 7.11], [-3.37, 7.8, 7.22], [-5.12, 3.89, 7.23], [-0.59, 1.15, 8.33], [-2.24, 5.06, 8.33], [-4.25, 4.34, 9.01], [-4.23, 0.43, 9.01], [-3.11, 2.39, 9.17], [-5.38, 6.3, 9.18], [-2.46, 7.55, 10.25], [-0.37, 3.63, 10.25], [-1.44, 5.57, 10.35], [-1.39, 1.66, 10.35], [-5.09, 0.9, 10.96], [-3.39, 4.81, 10.96], [-2.11, 2.05, 12.29], [-0.72, 5.96, 12.29], [-4.3, 2.69, 12.42], [-4.19, 6.61, 12.42], [-1.36, 4.28, 13.97], [-1.47, 0.37, 13.97], [-3.55, 4.93, 14.09], [-4.94, 1.01, 14.09], [-0.52, 6.1, 15.34], [-2.31, 2.19, 15.34], [-4.22, 1.35, 16.05], [-4.27, 5.27, 16.05], [-3.21, 7.21, 16.21], [-5.28, 3.3, 16.21], [-2.45, 4.62, 17.14], [-0.38, 0.71, 17.14], [-1.44, 2.66, 17.29], [-1.39, 6.57, 17.29], [-5.14, 5.74, 18.01], [-3.35, 1.83, 18.01], [-2.11, 6.91, 19.25], [-0.72, 3.0, 19.25], [-4.3, 7.56, 19.38], [-4.19, 3.65, 19.38], [-1.36, 1.32, 20.92], [-1.47, 5.23, 20.92], [-3.55, 1.97, 21.05], [-4.94, 5.88, 21.05], [-0.52, 3.14, 22.3], [-2.31, 7.05, 22.3], [-4.22, 6.22, 23.01], [-4.27, 2.31, 23.01], [-3.21, 4.26, 23.17], [-5.28, 0.34, 23.17], [-2.45, 1.66, 24.1], [-0.38, 5.58, 24.1], [-1.44, 7.52, 24.25], [-1.39, 3.61, 24.25], [-5.14, 2.78, 24.96], [-3.35, 6.69, 24.96], [-2.11, 3.95, 26.21], [-0.72, 0.04, 26.21], [-4.3, 4.6, 26.34], [-4.19, 0.69, 26.34], [-1.36, 6.18, 27.88], [-1.47, 2.27, 27.88], [-3.55, 6.83, 28.01], [-4.94, 2.92, 28.01], [-0.49, 0.17, 29.34], [-2.28, 4.05, 29.35], [-4.21, 3.26, 29.99], [-4.25, 7.26, 29.94], [-3.14, 1.32, 30.14], [-5.16, 5.25, 30.53], [-2.46, 6.49, 31.0], [-0.3, 2.57, 31.23], [-1.38, 4.54, 31.3], [-1.37, 0.6, 31.28], [-5.08, 7.81, 31.95], [-3.29, 3.59, 31.99], [-2.19, 0.65, 33.23], [-0.59, 5.23, 33.1], [-4.11, 1.85, 33.33], [-4.38, 5.74, 32.86], [-7.05, 6.91, 7.11], [-7.1, 3.0, 7.11], [-9.03, 7.8, 7.22], [-10.78, 3.89, 7.23], [-6.25, 1.15, 8.33], [-7.9, 5.06, 8.33], [-9.91, 4.34, 9.01], [-9.89, 0.43, 9.01], [-8.76, 2.39, 9.17], [-11.04, 6.3, 9.18], [-8.12, 7.55, 10.25], [-6.02, 3.63, 10.25], [-7.1, 5.57, 10.35], [-7.05, 1.66, 10.35], [-10.75, 0.9, 10.96], [-9.05, 4.81, 10.96], [-7.77, 2.05, 12.29], [-6.38, 5.96, 12.29], [-9.96, 2.69, 12.42], [-9.85, 6.61, 12.42], [-7.02, 4.28, 13.97], [-7.13, 0.37, 13.97], [-9.21, 4.93, 14.09], [-10.6, 1.01, 14.09], [-6.18, 6.1, 15.34], [-7.97, 2.19, 15.34], [-9.88, 1.35, 16.05], [-9.93, 5.27, 16.05], [-8.87, 7.21, 16.21], [-10.94, 3.3, 16.21], [-8.11, 4.62, 17.14], [-6.04, 0.71, 17.14], [-7.1, 2.66, 17.29], [-7.05, 6.57, 17.29], [-10.8, 5.74, 18.01], [-9.0, 1.83, 18.01], [-7.77, 6.91, 19.25], [-6.38, 3.0, 19.25], [-9.96, 7.56, 19.38], [-9.85, 3.65, 19.38], [-7.02, 1.32, 20.92], [-7.13, 5.23, 20.92], [-9.21, 1.97, 21.05], [-10.6, 5.88, 21.05], [-6.18, 3.14, 22.3], [-7.97, 7.05, 22.3], [-9.88, 6.22, 23.01], [-9.93, 2.31, 23.01], [-8.87, 4.26, 23.17], [-10.94, 0.34, 23.17], [-8.11, 1.66, 24.1], [-6.04, 5.58, 24.1], [-7.1, 7.52, 24.25], [-7.05, 3.61, 24.25], [-10.8, 2.78, 24.96], [-9.0, 6.69, 24.96], [-7.77, 3.95, 26.21], [-6.38, 0.04, 26.21], [-9.96, 4.6, 26.34], [-9.85, 0.69, 26.34], [-7.02, 6.18, 27.88], [-7.13, 2.27, 27.88], [-9.21, 6.83, 28.01], [-10.6, 2.92, 28.01], [-6.18, 0.16, 29.32], [-7.91, 4.06, 29.34], [-9.87, 3.26, 29.94], [-9.9, 7.18, 29.96], [-8.84, 1.3, 30.04], [-10.91, 5.2, 30.13], [-8.14, 6.45, 31.09], [-5.97, 2.62, 31.17], [-7.14, 4.48, 31.34], [-7.07, 0.64, 31.27], [-10.69, 7.76, 32.0], [-9.07, 3.68, 31.95], [-8.05, 0.87, 33.05], [-6.44, 4.96, 33.31], [-9.96, 1.93, 33.19], [-9.72, 6.0, 33.23], [-9.62, 5.63, 56.07], [-6.99, 5.84, 56.89], [-9.96, 2.14, 54.43], [-10.9, 7.31, 54.29], [-9.9, 6.0, 52.01], [-7.09, 5.96, 52.01], [-6.13, 4.69, 49.68], [-10.86, 7.26, 49.68], [-9.9, 6.0, 47.34], [-7.09, 5.96, 47.34], [-9.9, 2.09, 45.0], [-10.86, 7.26, 45.0], [-9.9, 6.0, 42.67], [-7.09, 5.96, 42.67], [-9.9, 2.09, 40.33], [-10.86, 7.26, 40.33], [-9.74, 5.96, 38.09], [-6.97, 5.92, 37.9], [-9.53, 1.89, 36.49], [-10.89, 7.35, 35.97], [-2.07, 3.02, 56.07], [-10.76, 3.24, 56.89], [-2.41, 7.36, 54.43], [-3.35, 4.7, 54.29], [-2.36, 3.39, 52.01], [-10.86, 3.35, 52.01], [-9.9, 2.09, 49.68], [-3.31, 4.66, 49.68], [-2.36, 3.39, 47.34], [-10.86, 3.35, 47.34], [-2.36, 7.3, 45.0], [-3.31, 4.66, 45.0], [-2.36, 3.39, 42.67], [-10.86, 3.35, 42.67], [-2.36, 7.3, 40.33], [-3.31, 4.66, 40.33], [-2.55, 3.19, 38.03], [-10.99, 3.47, 38.17], [-1.76, 6.62, 34.4], [-3.32, 4.58, 35.74], [-5.85, 0.41, 56.07], [-3.21, 0.63, 56.89], [-6.18, 4.75, 54.43], [-7.12, 2.09, 54.29], [-6.13, 0.78, 52.01], [-3.31, 0.74, 52.01], [-2.36, 7.3, 49.68], [-7.09, 2.05, 49.68], [-6.13, 0.78, 47.34], [-3.31, 0.74, 47.34], [-6.13, 4.69, 45.0], [-7.09, 2.05, 45.0], [-6.13, 0.78, 42.67], [-3.31, 0.74, 42.67], [-6.13, 4.69, 40.33], [-7.09, 2.05, 40.33], [-5.9, 0.78, 38.06], [-3.15, 0.51, 37.83], [-6.2, 4.47, 35.52], [-6.94, 1.8, 35.66]], "relaxed_positions_A": [[-1.39, 6.91, 7.11], [-1.44, 3.0, 7.11], [-3.37, 7.8, 7.22], [-5.12, 3.89, 7.23], [-0.59, 1.15, 8.33], [-2.24, 5.06, 8.33], [-4.25, 4.34, 9.01], [-4.23, 0.43, 9.01], [-3.11, 2.39, 9.17], [-5.38, 6.3, 9.18], [-2.46, 7.55, 10.25], [-0.37, 3.63, 10.25], [-1.44, 5.57, 10.35], [-1.39, 1.66, 10.35], [-5.09, 0.9, 10.96], [-3.39, 4.81, 10.96], [-2.11, 2.05, 12.29], [-0.72, 5.96, 12.29], [-4.3, 2.69, 12.42], [-4.19, 6.61, 12.42], [-1.36, 4.28, 13.97], [-1.47, 0.37, 13.97], [-3.55, 4.93, 14.09], [-4.94, 1.01, 14.09], [-0.52, 6.1, 15.34], [-2.31, 2.19, 15.34], [-4.22, 1.35, 16.05], [-4.27, 5.27, 16.05], [-3.21, 7.21, 16.21], [-5.28, 3.3, 16.21], [-2.45, 4.62, 17.14], [-0.38, 0.71, 17.14], [-1.44, 2.66, 17.29], [-1.39, 6.57, 17.29], [-5.14, 5.74, 18.01], [-3.35, 1.83, 18.01], [-2.11, 6.91, 19.25], [-0.72, 3.0, 19.25], [-4.3, 7.56, 19.38], [-4.19, 3.65, 19.38], [-1.36, 1.32, 20.92], [-1.47, 5.23, 20.92], [-3.55, 1.97, 21.05], [-4.94, 5.88, 21.05], [-0.52, 3.14, 22.3], [-2.31, 7.05, 22.3], [-4.22, 6.22, 23.01], [-4.27, 2.31, 23.01], [-3.21, 4.26, 23.17], [-5.28, 0.34, 23.17], [-2.45, 1.66, 24.1], [-0.38, 5.58, 24.1], [-1.44, 7.52, 24.25], [-1.39, 3.61, 24.25], [-5.14, 2.78, 24.96], [-3.35, 6.69, 24.96], [-2.11, 3.95, 26.21], [-0.72, 0.04, 26.21], [-4.3, 4.6, 26.34], [-4.19, 0.69, 26.34], [-1.36, 6.18, 27.88], [-1.47, 2.27, 27.88], [-3.55, 6.83, 28.01], [-4.94, 2.92, 28.01], [-0.5, 0.17, 29.29], [-2.26, 4.05, 29.33], [-4.2, 3.26, 29.99], [-4.26, 7.26, 29.93], [-3.14, 1.32, 30.08], [-5.15, 5.24, 30.45], [-2.45, 6.51, 30.94], [-0.32, 2.58, 31.18], [-1.37, 4.56, 31.29], [-1.38, 0.6, 31.25], [-5.09, 7.81, 31.89], [-3.28, 3.6, 31.97], [-2.17, 0.66, 33.21], [-0.61, 5.29, 33.08], [-4.04, 1.91, 33.4], [-4.38, 5.75, 32.86], [-7.05, 6.91, 7.11], [-7.1, 3.0, 7.11], [-9.03, 7.8, 7.22], [-10.78, 3.89, 7.23], [-6.25, 1.15, 8.33], [-7.9, 5.06, 8.33], [-9.91, 4.34, 9.01], [-9.89, 0.43, 9.01], [-8.76, 2.39, 9.17], [-11.04, 6.3, 9.18], [-8.12, 7.55, 10.25], [-6.02, 3.63, 10.25], [-7.1, 5.57, 10.35], [-7.05, 1.66, 10.35], [-10.75, 0.9, 10.96], [-9.05, 4.81, 10.96], [-7.77, 2.05, 12.29], [-6.38, 5.96, 12.29], [-9.96, 2.69, 12.42], [-9.85, 6.61, 12.42], [-7.02, 4.28, 13.97], [-7.13, 0.37, 13.97], [-9.21, 4.93, 14.09], [-10.6, 1.01, 14.09], [-6.18, 6.1, 15.34], [-7.97, 2.19, 15.34], [-9.88, 1.35, 16.05], [-9.93, 5.27, 16.05], [-8.87, 7.21, 16.21], [-10.94, 3.3, 16.21], [-8.11, 4.62, 17.14], [-6.04, 0.71, 17.14], [-7.1, 2.66, 17.29], [-7.05, 6.57, 17.29], [-10.8, 5.74, 18.01], [-9.0, 1.83, 18.01], [-7.77, 6.91, 19.25], [-6.38, 3.0, 19.25], [-9.96, 7.56, 19.38], [-9.85, 3.65, 19.38], [-7.02, 1.32, 20.92], [-7.13, 5.23, 20.92], [-9.21, 1.97, 21.05], [-10.6, 5.88, 21.05], [-6.18, 3.14, 22.3], [-7.97, 7.05, 22.3], [-9.88, 6.22, 23.01], [-9.93, 2.31, 23.01], [-8.87, 4.26, 23.17], [-10.94, 0.34, 23.17], [-8.11, 1.66, 24.1], [-6.04, 5.58, 24.1], [-7.1, 7.52, 24.25], [-7.05, 3.61, 24.25], [-10.8, 2.78, 24.96], [-9.0, 6.69, 24.96], [-7.77, 3.95, 26.21], [-6.38, 0.04, 26.21], [-9.96, 4.6, 26.34], [-9.85, 0.69, 26.34], [-7.02, 6.18, 27.88], [-7.13, 2.27, 27.88], [-9.21, 6.83, 28.01], [-10.6, 2.92, 28.01], [-6.19, 0.18, 29.26], [-7.91, 4.05, 29.29], [-9.86, 3.25, 29.94], [-9.9, 7.18, 29.95], [-8.83, 1.29, 29.97], [-10.91, 5.2, 30.09], [-8.09, 6.45, 30.97], [-6.0, 2.62, 31.11], [-7.13, 4.49, 31.31], [-7.07, 0.65, 31.24], [-10.71, 7.76, 31.93], [-9.04, 3.63, 31.91], [-8.15, 0.74, 32.97], [-6.41, 4.94, 33.25], [-9.97, 1.92, 33.2], [-9.7, 6.05, 33.22], [-9.63, 5.65, 56.05], [-7.0, 5.87, 56.87], [-9.97, 2.17, 54.41], [-10.91, 7.33, 54.27], [-9.92, 6.02, 51.99], [-7.1, 5.98, 51.99], [-6.14, 4.72, 49.66], [-10.87, 7.29, 49.66], [-9.92, 6.02, 47.32], [-7.1, 5.98, 47.32], [-9.92, 2.11, 44.99], [-10.87, 7.29, 44.99], [-9.92, 6.02, 42.65], [-7.1, 5.98, 42.65], [-9.92, 2.11, 40.32], [-10.87, 7.29, 40.32], [-9.75, 5.98, 38.11], [-6.98, 5.97, 37.88], [-9.46, 1.92, 36.6], [-10.76, 7.37, 35.88], [-2.08, 3.04, 56.05], [-10.77, 3.26, 56.87], [-2.42, 7.38, 54.41], [-3.36, 4.73, 54.27], [-2.37, 3.41, 51.99], [-10.87, 3.38, 51.99], [-9.92, 2.11, 49.66], [-3.32, 4.68, 49.66], [-2.37, 3.41, 47.32], [-10.87, 3.38, 47.32], [-2.37, 7.33, 44.99], [-3.32, 4.68, 44.99], [-2.37, 3.41, 42.65], [-10.87, 3.38, 42.65], [-2.37, 7.33, 40.32], [-3.32, 4.68, 40.32], [-2.6, 3.16, 38.07], [-11.02, 3.5, 38.13], [-1.75, 6.64, 34.49], [-3.26, 4.48, 35.66], [-5.86, 0.43, 56.05], [-3.22, 0.65, 56.87], [-6.19, 4.78, 54.41], [-7.13, 2.12, 54.27], [-6.14, 0.81, 51.99], [-3.32, 0.77, 51.99], [-2.37, 7.33, 49.66], [-7.1, 2.07, 49.66], [-6.14, 0.81, 47.32], [-3.32, 0.77, 47.32], [-6.14, 4.72, 44.99], [-7.1, 2.07, 44.99], [-6.14, 0.81, 42.65], [-3.32, 0.77, 42.65], [-6.14, 4.72, 40.32], [-7.1, 2.07, 40.32], [-5.9, 0.83, 38.08], [-3.16, 0.49, 37.77], [-6.15, 4.51, 35.57], [-6.93, 1.84, 35.64]], "largest_force_eV_per_A": 0.027}, "notes_on_the_results": {"warnings": ["The joined cell has rearranged, moving an atom of Cd in CdTe by 1.5 Å, and another search could end elsewhere."]}, "run_times": ["structure search with the learned potential PET-MAD and D3 (220 atoms): 423 s on 16 vCPUs (AMD EPYC).", "r²SCAN+rVV10 potentials and edges of a bulk crystal in our DFT code, 2 runs (2 to 20 atoms): 4 to 25 s each on 16 vCPUs (AMD EPYC, Intel Xeon).", "HSE06 band edges of a bulk crystal in our DFT code (20 atoms): 13 s on 60 vCPUs (AMD EPYC).", "HSE06 band edges of a bulk crystal in our DFT code (2 atoms): 9 s on 16 vCPUs (AMD EPYC).", "r²SCAN+rVV10 relaxation of a slab in our DFT code, 3 runs (60 to 220 atoms): 43 to 565 s each on 16 vCPUs (Intel Xeon).", "r²SCAN+rVV10 single point of a slab in our DFT code (220 atoms): 221 s on 60 vCPUs (AMD EPYC).", "r²SCAN+rVV10 single point of a slab in our DFT code, 2 runs (60 to 160 atoms): 75 to 164 s each on 16 vCPUs (Intel Xeon)."]}